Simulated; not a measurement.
{"series": "N replaced by 3 X (4.0 per nm², or 2 for each (1×1) cell of the unreconstructed face), on a rearranged form of bare β-Si₃N₄(0001)", "what_changes": "the halogen X", "about": "These values are gathered from the members' own records, and the series may have further members that aren't given here. A pair of members is compared in the methods that have both. The methods disagree on it if two put it in opposite orders, each by more than any stated margin, and it's otherwise too close to tell if one is within that margin. Signs are counted likewise. A percentage is null where the mean size is within the margin. Agreement between methods doesn't show that they're right.", "quantities": [{"quantity": "the mean energy of N(surface) + 3 HX(g) → 3 X(surface) + NH₃(g), in eV", "methods_and_checks": ["r²SCAN+rVV10, on the lowest structures that a search on learned potentials and DFT's relaxations found. A mean or a change counts from the starting surface. RPBE, rev-vdW-DF2 and HSE06 are single points on the r²SCAN+rVV10 structures and lattice, and of those only rev-vdW-DF2 has dispersion. The cell keeps the untreated lattice, so a modified layer can be strained. Energies have no zero-point, thermal or spin–orbit terms, and none is a barrier. These values haven't been checked against measurements. The starting surface is a rearranged form, which a search with nothing added found below the surface as it was first made."], "members": [{"member": "F", "note": "Back bonds broken in the cell, besides those of the atoms that were exchanged: 3. Added atoms that lie beneath a neighbour: 0. Atoms other than H, N, O, S and halogens that lie over 1.2 Å from the starting places that they best match: 4 Si (up to 2.8 Å). New bonds among the surface's own atoms: 5 Si–N. These changes count from the rearranged start. Of the back bonds of the surface as it was first made it breaks fewer (none), so some may only undo that rearrangement.", "r²SCAN+rVV10": -6.79, "RPBE": -5.4, "rev-vdW-DF2": -6.07, "HSE06": -6.25}, {"member": "Cl", "note": "Back bonds broken in the cell, besides those of the atoms that were exchanged: 5. Added atoms that lie beneath a neighbour: 0. Atoms other than H, N, O, S and halogens that lie over 1.2 Å from the starting places that they best match: 6 Si (up to 4.9 Å; 2 lifted by over 1.5 Å, and at most 3.1). New bonds among the surface's own atoms: 8 Si–N. These changes count from the rearranged start. Of the back bonds of the surface as it was first made it breaks fewer (1), so some may only undo that rearrangement.", "r²SCAN+rVV10": -3.8, "RPBE": -2.5, "rev-vdW-DF2": -3.45, "HSE06": -3.31}, {"member": "Br", "note": "Back bonds broken in the cell, besides those of the atoms that were exchanged: 5. Added atoms that lie beneath a neighbour: 0. Atoms other than H, N, O, S and halogens that lie over 1.2 Å from the starting places that they best match: 7 Si (up to 5.1 Å; 3 lifted by over 1.5 Å, and at most 3.6). New bonds among the surface's own atoms: 4 Si–N. These changes count from the rearranged start. Of the back bonds of the surface as it was first made it breaks fewer (3), so some may only undo that rearrangement.", "r²SCAN+rVV10": -3.23, "RPBE": -1.84, "rev-vdW-DF2": -2.89, "HSE06": -2.66}], "agreement": {"margin": 0.03, "all methods": {"on_each_member's_sign": {"agree": 3, "disagree": 0}, "on_each_pair's_order": {"agree": 3, "disagree": 0}}, "RPBE against r²SCAN+rVV10": {"on_each_member's_sign": {"agree": 3, "disagree": 0}, "on_each_pair's_order": {"agree": 3, "disagree": 0}, "mean_difference": 1.36, "mean_absolute_difference_as_percent_of_the_mean_size": 29.5, "mean_absolute_difference_in_changes_between_members_as_percent_of_their_mean_size": 2.5}, "rev-vdW-DF2 against r²SCAN+rVV10": {"on_each_member's_sign": {"agree": 3, "disagree": 0}, "on_each_pair's_order": {"agree": 3, "disagree": 0}, "mean_difference": 0.47, "mean_absolute_difference_as_percent_of_the_mean_size": 10.2, "mean_absolute_difference_in_changes_between_members_as_percent_of_their_mean_size": 10.7}, "HSE06 against r²SCAN+rVV10": {"on_each_member's_sign": {"agree": 3, "disagree": 0}, "on_each_pair's_order": {"agree": 3, "disagree": 0}, "mean_difference": 0.533, "mean_absolute_difference_as_percent_of_the_mean_size": 11.6, "mean_absolute_difference_in_changes_between_members_as_percent_of_their_mean_size": 2.2}}}, {"quantity": "the rise of the vacuum level over the slab's inside, in eV", "methods_and_checks": ["r²SCAN+rVV10, on the lowest structures that a search on learned potentials and DFT's relaxations found. A mean or a change counts from the starting surface. RPBE, rev-vdW-DF2 and HSE06 are single points on the r²SCAN+rVV10 structures and lattice, and of those only rev-vdW-DF2 has dispersion. The cell keeps the untreated lattice, so a modified layer can be strained. Energies have no zero-point, thermal or spin–orbit terms, and none is a barrier. These values haven't been checked against measurements. The starting surface is a rearranged form, which a search with nothing added found below the surface as it was first made. A rebuilt layer's shift of levels depends on the structure that its search ended in, which all the methods share. In 76 such layers a second search moved it by a mean 22% (0.24 eV) in r²SCAN+rVV10, and by up to 2 eV, with a change of sign. It moved 78 plain overlayers' shifts by a mean 4%, and seven of those by 0.05 to 0.5 eV."], "members": [{"member": "F", "r²SCAN+rVV10": 1.12, "RPBE": 1.07, "rev-vdW-DF2": 1.05, "HSE06": 1.22}, {"member": "Cl", "r²SCAN+rVV10": 0.81, "RPBE": 0.8, "rev-vdW-DF2": 0.72, "HSE06": 0.85}, {"member": "Br", "r²SCAN+rVV10": 0.22, "RPBE": 0.17, "rev-vdW-DF2": 0.11, "HSE06": 0.22}], "agreement": {"margin": 0.03, "all methods": {"on_each_member's_sign": {"agree": 3, "disagree": 0}, "on_each_pair's_order": {"agree": 3, "disagree": 0}}, "RPBE against r²SCAN+rVV10": {"on_each_member's_sign": {"agree": 3, "disagree": 0}, "on_each_pair's_order": {"agree": 3, "disagree": 0}, "mean_difference": -0.0367, "mean_absolute_difference_as_percent_of_the_mean_size": 5.1, "mean_absolute_difference_in_changes_between_members_as_percent_of_their_mean_size": 4.4}, "rev-vdW-DF2 against r²SCAN+rVV10": {"on_each_member's_sign": {"agree": 3, "disagree": 0}, "on_each_pair's_order": {"agree": 3, "disagree": 0}, "mean_difference": -0.09, "mean_absolute_difference_as_percent_of_the_mean_size": 12.6, "mean_absolute_difference_in_changes_between_members_as_percent_of_their_mean_size": 4.4}, "HSE06 against r²SCAN+rVV10": {"on_each_member's_sign": {"agree": 3, "disagree": 0}, "on_each_pair's_order": {"agree": 3, "disagree": 0}, "mean_difference": 0.0467, "mean_absolute_difference_as_percent_of_the_mean_size": 6.5, "mean_absolute_difference_in_changes_between_members_as_percent_of_their_mean_size": 11.1}}}, {"quantity": "the energy to take off SiX₄(g), in eV", "methods_and_checks": ["r²SCAN+rVV10. Each value is one local removal from the lowest structure that a search found, with ligands from within 5 Å. What stays behind was only relaxed, so a value is an upper bound, and can jump by several eV between members with the atom that was within reach and how well its hole heals. All the methods share those structures, so their agreement doesn't make such a jump a trend in etching. None has been checked against a measurement. RPBE, rev-vdW-DF2 and HSE06 are single points on the r²SCAN+rVV10 structures and lattice, and of those only rev-vdW-DF2 has dispersion. The cell keeps the untreated lattice, so a modified layer can be strained. Energies have no zero-point, thermal or spin–orbit terms, and none is a barrier."], "members": [{"member": "F", "note": "Bonds cut: 2 Si–N and 2 Si–F. It had 2 of its 4 ligands, and took 2 from other atoms.", "r²SCAN+rVV10": 6.44, "RPBE": 4.19, "rev-vdW-DF2": 5.66, "HSE06": 5.64}, {"member": "Cl", "note": "Bonds cut: 1 Si–N and 1 Si–Cl. It had 3 of its 4 ligands, and took 1 from other atoms.", "r²SCAN+rVV10": 2.75, "RPBE": 0.97, "rev-vdW-DF2": 2.53, "HSE06": 1.98}, {"member": "Br", "note": "Bonds cut: 1 Si–N and 1 Si–Br. It had 3 of its 4 ligands, and took 1 from other atoms.", "r²SCAN+rVV10": 1.83, "RPBE": -0.9, "rev-vdW-DF2": 1.57, "HSE06": 0.53}], "agreement": {"margin": 0.03, "all methods": {"on_each_member's_sign": {"agree": 2, "disagree": 1}, "on_each_pair's_order": {"agree": 3, "disagree": 0}}, "RPBE against r²SCAN+rVV10": {"on_each_member's_sign": {"agree": 2, "disagree": 1}, "on_each_pair's_order": {"agree": 3, "disagree": 0}, "mean_difference": -2.25, "mean_absolute_difference_as_percent_of_the_mean_size": 61.3, "mean_absolute_difference_in_changes_between_members_as_percent_of_their_mean_size": 20.6}, "rev-vdW-DF2 against r²SCAN+rVV10": {"on_each_member's_sign": {"agree": 3, "disagree": 0}, "on_each_pair's_order": {"agree": 3, "disagree": 0}, "mean_difference": -0.42, "mean_absolute_difference_as_percent_of_the_mean_size": 11.4, "mean_absolute_difference_in_changes_between_members_as_percent_of_their_mean_size": 12.1}, "HSE06 against r²SCAN+rVV10": {"on_each_member's_sign": {"agree": 3, "disagree": 0}, "on_each_pair's_order": {"agree": 3, "disagree": 0}, "mean_difference": -0.957, "mean_absolute_difference_as_percent_of_the_mean_size": 26.0, "mean_absolute_difference_in_changes_between_members_as_percent_of_their_mean_size": 11.5}}}]}